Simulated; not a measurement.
{"formula": "Gd4Po3S4", "space_group": "C2/m", "property": "band gap", "method": {"name": "HSE06, without phonons or spin–orbit coupling, but for the values that name the coupling", "program": "dft", "known_error": "We have no test against measurement on compounds of Po or At, and in our tests on 56 of Tl, Pb or Bi, HSE06 without spin–orbit coupling missed the measured gap by 0.5 eV on average, and was usually too wide."}, "notes": ["That is with the moments along c, and is only an estimate, since a magnet's band edges may be other states in the two methods.", "Coordinates of k are in the reciprocal axes of the conventional cell.", "The remaining notes are on the crystal's structure and ground state.", "Nearly all the compounds of Po from which the hull is built are copies of like elements' compounds, so a missing competing phase is likelier than usual.", "r²SCAN+rVV10 can choose the wrong magnetic order, or give one to a crystal that really has none."], "caution": "The crystal's structure or ground state is in some doubt; see the notes after the results.", "values": {"band_gap_eV": 1.65, "gap_type": "direct", "valence_top_at": "zone-boundary point k = (0, 0, 0.5)", "conduction_bottom_at": "zone-boundary point k = (0, 0, 0.5)", "least_direct_gap_eV": 1.65, "band_gap_with_spin_orbit_eV": 1.38}, "structure": {"cell": {"a": 6.798, "b": 14.157, "c": 6.778, "beta": 101.98}, "sites": [["Gd", "8j", 0.2376, 0.3379, 0.7435], ["Po", "2a", 0, 0, 0], ["Po", "4i", 0.3591, 0, 0.643], ["S", "4g", 0, 0.2786, 0], ["S", "4h", 0, 0.2136, 0.5]], "relaxed_in": "r²SCAN+rVV10", "starting_structure": "a guess, made by putting other elements into another crystal's structure, with its cell estimated from like compounds, by learned potentials and a fit to DFT's volumes"}, "ground_state": {"method": "r²SCAN+rVV10", "program": "dft", "energy_above_hull_meV_per_atom": 0, "band_gap_eV": 1.35, "band_gap_with_spin_orbit_eV": 1.08, "magnetic_order": "antiferromagnetic"}, "notes_on_the_results": {"notes": ["The gap with spin–orbit coupling is HSE06's, less the 0.27 eV that the coupling takes from the gap in r²SCAN+rVV10 on this structure.", "The remaining notes are on the crystal's structure and ground state.", "In rougher runs, whose k-points may differ, another magnetic order lies only 1.3 meV per Gd above the one that is given, and has a gap in r²SCAN+rVV10 that is about 0.6 eV narrower."]}, "run_times": {"this_property": ["HSE06 single point with band energies (11 atoms, 3×3×3 k-mesh, bands at 10 k-points, spin-polarised): 1.8 min on 16 vCPUs (Intel Xeon).", "PBEsol+U single point (11 atoms, 12 k-points, spin-polarised): 9 s on 4 vCPUs (AMD EPYC).", "HSE06 single point (11 atoms, 3×3×3 k-mesh, spin-polarised): 79 s on 16 vCPUs (Intel Xeon).", "Together these used 50 vCPU-minutes."]}}